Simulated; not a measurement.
{"property": "segregation of a dopant, solute or vacancy to a planar fault", "host": "Al3Sc", "host_structure": "L1₂", "fault": "superlattice intrinsic stacking fault on (1 1 1), with a shift of 1/3[-1 -1 2]", "guest": "Fe on a site of Sc", "series": ["Guests on sites of Sc at the superlattice intrinsic stacking fault on (1 1 1), with a shift of 1/3[-1 -1 2] in L1₂ Al3Sc"], "definition": "A segregation energy is that of the cell with the guest at a site, less that with it at the reference, 10.6 Å from the fault's middle. A negative one means that the fault binds the guest.", "method": "r²SCAN, with plane waves and PAW, in a fixed periodic cell of 120 sites, in which the faults lie 24 Å apart and the guest 10.0 Å from its images. The learned potential PET-MAD, which knows no charge, relaxed 15 starts, with the guest or its neighbours pushed off each site. r²SCAN relaxed every atom, from each ideal site and from a form off it, keeping each start's symmetry. The plane waves faded out smoothly about a cutoff of 510 eV, with Gaussian smearing of 0.2 eV, and energies are taken to zero width. It was relaxed on 3×3×1 k-points, and its energy is on 7×7×2. The DFT code's search for lower electronic states ran on each final structure, on the coarser mesh, and included magnetic ones. PBEsol and RPBE repeated the main sites as single points on r²SCAN's structures, at 390 and 390 eV. The structures were scaled by 0.996 for PBEsol and 1.013 for RPBE, which brings the pure host to that functional's own volume. There is no spin–orbit coupling, and no vibration or temperature. Neighbours are listed out to 3.53 Å, or to 1.22 times the nearest one's distance if that is more.", "known_errors": "These segregation energies haven't been checked against measurements. Wider or longer cells, or denser k-meshes, moved the energies of ten substitutional solutes in nonmagnetic elemental metals by 0.005 eV (5%) on average, and at most by 0.02. Larger cells weren't tried in compounds. A search with three times the starts and no symmetry changed one of 13 cases drawn at random, none of them an interstitial, by over 0.01 eV. That was Ni in TiN, by 0.06, which can leave its site in several directions. A metal's expansion is an estimate, corrected by the finer mesh's stress and a guessed stiffness, and can differ by 0.05 Å from its relaxed structure's.", "doubts": ["Some of these results are doubtful; see the notes after them."], "segregation_energy_on_the_site_nearest_the_fault's_middle_eV": {"r2SCAN": -0.207, "PBEsol": -0.331, "RPBE": -0.266}, "agreement": "The methods agree on the sign. They span 0.124, or 46% of their mean size.", "lowest_site_near_the_fault": {"height_ang": 3.5, "segregation_energy_eV": {"r2SCAN": -0.263, "PBEsol": -0.298, "RPBE": -0.267}}, "sites": [{"height_ang": 1.14, "segregation_energy_eV": {"r2SCAN": -0.207, "PBEsol": -0.331, "RPBE": -0.266}, "r2SCAN": {"without_the_guest": {"neighbours_ang": "9 Al at 2.891, 3 Al at 2.910", "bader_charge_e": 1.28}, "neighbours_ang": "2 Al at 2.667, 1 Al at 2.684, 2 Al at 2.790, 2 Al at 2.804, 2 Al at 2.825, 2 Al at 2.934, 1 Al at 2.954", "move_off_the_site_ang": 0.21, "bader_charge_e": -0.5, "moment_muB": 2.63, "segregation_on_the_coarser_mesh_eV": -0.204}}, {"height_ang": 3.5, "segregation_energy_eV": {"r2SCAN": -0.263, "PBEsol": -0.298, "RPBE": -0.267}, "r2SCAN": {"without_the_guest": {"neighbours_ang": "9 Al at 2.891, 3 Al at 2.919", "bader_charge_e": 1.26}, "neighbours_ang": "3 Al at 2.717, 6 Al at 2.816, 3 Al at 2.922", "move_off_the_site_ang": 0.15, "bader_charge_e": -0.48, "moment_muB": 2.59, "segregation_on_the_coarser_mesh_eV": -0.264}}, {"height_ang": 5.85, "segregation_energy_eV": {"r2SCAN": 0.017}, "r2SCAN": {"without_the_guest": {"neighbours_ang": "3 Al at 2.881, 6 Al at 2.890, 3 Al at 2.902", "bader_charge_e": 1.26}, "neighbours_ang": "3 Al at 2.805, 9 Al at 2.823", "move_off_the_site_ang": 0.0, "bader_charge_e": -0.31, "moment_muB": 2.73, "segregation_on_the_coarser_mesh_eV": 0.018}}, {"height_ang": 8.22, "segregation_energy_eV": {"r2SCAN": -0.03}, "r2SCAN": {"without_the_guest": {"neighbours_ang": "12 Al at 2.891", "bader_charge_e": 1.26}, "neighbours_ang": "3 Al at 2.805, 9 Al at 2.823", "move_off_the_site_ang": 0.01, "bader_charge_e": -0.33, "moment_muB": 2.69, "segregation_on_the_coarser_mesh_eV": -0.024}}, {"height_ang": 10.58, "role": "the reference", "stands_at_eV": 0.0, "r2SCAN": {"without_the_guest": {"neighbours_ang": "12 Al at 2.891", "bader_charge_e": 1.26}, "neighbours_ang": "3 Al at 2.809, 1 Al at 2.817, 8 Al at 2.824", "move_off_the_site_ang": 0.01, "bader_charge_e": -0.32, "moment_muB": 2.7}}], "change_in_the_fault's_energy_for_each_percent_of_those_sites_mJ_per_m2": {"about": "It's an estimate for dilute guests spread at random, with no segregation. One part sums the energies on the 6 atomic planes of Sc nearest the fault, and is uncertain by about 1.0, from the reference alone. The other is from the fault's own stress, as each per cent changes the lattice by −0.044%, taken as alike along all axes.", "r2SCAN": -3.4, "its_parts": {"from_the_sites": -5.0, "from_the_lattice": 1.6}}, "relaxation_volume_at_the_reference_from_the_cell's_pressure_r2SCAN_ang3": -9.1, "clean_fault_r2SCAN": {"energy_mJ_per_m2": 224, "expansion_along_the_normal_ang": -0.08, "volume_for_each_site_ang3": 17.03}, "perfect_crystal_r2SCAN": {"space_group": "Pm-3m (221)", "unstrained_cell_to_which_the_indices_refer": {"a_ang": 4.087, "b_ang": 4.087, "c_ang": 4.087, "alpha": 90.0, "beta": 90.0, "gamma": 90.0}, "bulk_modulus_at_fixed_shape_and_sites_GPa": 94}, "structures_r2SCAN": {"about": "The atoms are those nearest the guest, in Å from it, with z along the fault's normal.", "cell_ang": [[8.669, -5.005, 0.0], [0.0, 10.01, 0.0], [-2.89, -1.668, 23.551]], "at_a_height_of_1.14_ang": ["Fe 0.000 0.000 0.000", "Al 1.394 -0.829 2.117", "Al -0.021 1.622 2.117", "Al -1.434 -0.828 2.112", "Al 2.783 -0.058 -0.181", "Al 1.342 2.439 -0.181", "Al 1.418 -2.412 -0.182", "Al -1.380 2.434 -0.182", "Al -1.459 -2.412 -0.183", "Al -2.818 -0.057 -0.183", "Al 1.393 -0.828 -2.446", "Al -0.021 1.621 -2.446", "Al -1.434 -0.828 -2.446", "Sc 2.902 1.676 2.158", "Sc -0.022 -3.387 2.155", "Sc -2.944 1.675 2.155", "Sc 2.929 1.691 -2.515", "Sc -0.020 -3.417 -2.514", "Sc -2.969 1.691 -2.514", "Al 1.421 0.820 4.493", "Al -1.461 0.820 4.493", "Al -0.020 -1.675 4.493", "Al 4.188 -2.441 -0.182", "Al -0.020 4.847 -0.182", "Sc -0.018 -0.011 -4.863", "Al -4.229 -2.442 -0.183", "Al -1.471 4.142 2.136", "Al 2.852 -3.345 2.136", "Al -2.893 -3.345 2.136", "Al -4.343 -0.833 2.136"], "at_the_reference": ["Fe 0.000 0.000 0.000", "Al -1.416 -0.817 2.285", "Al 1.412 -0.816 2.287", "Al -0.001 1.631 2.287", "Al 1.408 0.813 -2.301", "Al -0.003 -1.631 -2.303", "Al 2.823 -0.002 -0.007", "Al 1.410 -2.445 -0.008", "Al -1.414 0.813 -2.304", "Al 1.410 2.446 -0.008", "Al -1.413 2.444 -0.008", "Al -2.825 0.000 -0.010", "Al -1.413 -2.447 -0.010", "Sc 2.913 1.682 2.353", "Sc -0.003 -3.367 2.349", "Sc -2.918 1.681 2.349", "Sc 2.915 -1.685 -2.365", "Sc -0.002 3.367 -2.365", "Sc -2.920 -1.686 -2.367", "Al 1.440 0.832 4.686", "Al -0.003 -1.666 4.687", "Al -1.444 0.831 4.687", "Al 2.876 -3.328 2.335", "Al -1.444 4.155 2.335", "Al -4.324 -0.830 2.336", "Al -2.881 -3.330 2.336", "Al 4.316 0.829 -2.355", "Al 2.876 3.323 -2.355", "Al 1.442 -0.835 -4.701", "Al 1.438 -4.155 -2.355"]}, "notes_on_the_results": {"doubts": ["The two farthest sites differ by 0.030 eV, or 11% of the largest energy near the fault, so the reference is that uncertain."]}, "run_times": ["r²SCAN relaxation of the perfect crystal, in the DFT code (4 atoms): 14 s on 8 vCPUs (AMD EPYC).", "a search of a boundary's structures on the learned potential PET-MAD (40 atoms): 38 s on 16 vCPUs (Intel Xeon).", "r²SCAN relaxation of a fault, with single points of it and of the perfect crystal, in the DFT code (40 atoms): 290 s on 16 vCPUs (AMD EPYC).", "a search of a guest's sites and forms on the learned potential PET-MAD (120 atoms): 38 s on 16 vCPUs (Intel Xeon).", "r²SCAN runs of the wide cell without a guest, in the DFT code, 2 runs (120 atoms): 103 to 127 s each on 16 vCPUs (AMD EPYC).", "r²SCAN relaxation and single point of a guest at one site, in the DFT code, 6 runs (120 atoms): 803 to 1,174 s each on 16 vCPUs (AMD EPYC).", "r²SCAN relaxation and single point of a guest at one site, in the DFT code, 4 runs (120 atoms): 580 to 701 s each on 32 vCPUs (AMD EPYC).", "PBEsol search for the perfect crystal's volume, in the DFT code (4 atoms): 5 s on 8 vCPUs (AMD EPYC).", "PBEsol single points on r²SCAN's structures, in the DFT code, 3 runs (120 atoms): 307 to 536 s each on 16 vCPUs (AMD EPYC).", "RPBE search for the perfect crystal's volume, in the DFT code (4 atoms): 6 s on 8 vCPUs (AMD EPYC).", "RPBE single points on r²SCAN's structures, in the DFT code, 3 runs (120 atoms): 355 to 560 s each on 16 vCPUs (AMD EPYC)."]}